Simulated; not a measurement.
{"formula": "AlPSe4", "space_group": "P-42c", "property": "a calculation that gave no result", "of": {"calculation": "a search for hops in a learned potential", "settings": {"ion": "Al", "by": "interstitial"}}, "method": {"name": "a search for hops in a learned potential, for the crystal as relaxed in r²SCAN+rVV10", "program": "UPET 0.3.1, and the DFT code"}, "notes": ["The remaining notes are on the crystal's structure and ground state.", "The gap in r²SCAN+rVV10 is typically 20 to 30% too narrow, by our tests."], "structure": {"cell": {"a": 6.046, "c": 9.042}, "sites": [["Al", "2a", 0, 0, 0.25], ["P", "2b", 0.5, 0, 0.25], ["Se", "8n", 0.2048, 0.271, 0.6134]], "relaxed_in": "r²SCAN+rVV10", "starting_structure": "a guess, made by putting other elements into another crystal's structure, and relaxing or resizing it with learned potentials"}, "ground_state": {"method": "r²SCAN+rVV10", "program": "dft", "energy_above_hull_meV_per_atom": 0, "magnetic_order": "none"}, "notes_on_the_results": {"notes": ["No barrier is given for interstitial Al, since in the learned potential PET-MAD the defect relaxes in ways that differ by 0.29 eV on like sites. So DFT had no sound path to calculate. The search ran in the learned potential PET-MAD, in a supercell of 48 atoms that repeats every 12.1 Å, with the crystal's lattice held. The interstitial and its saddles were then relaxed again in a cell of 288 atoms (21.1 Å), whose energies are given. The potential has no notion of charge. The interstitial can rest in several forms. The lowest turned up only along one of the paths, and is at (0.57, 0.35, 0.13), with 4 Se at 2.31 to 2.66 Å and 1 P at 2.49 Å (1 atom of Se has moved 1.1 Å). Form A, which is 0.20 eV higher, is spread out, with 3 Al atoms off their sites in place of 2, whose sites span 4.52 Å (1 atom of Se has moved 1.2 Å). Form B, which is 0.34 eV higher, is at (0.15, 0.56, 0.11), with 4 Se at 2.30 to 2.50 Å and 1 Al at 2.98 Å. Form C, which is 0.31 eV higher, is at (0.33, 0.21, 0.39), with 4 Se at 2.32 to 2.44 Å, 1 P at 2.86 Å and 1 Al at 2.87 Å (1 atom of Se has moved 1.4 Å). Form D, which is 0.49 eV higher, is a pair of Al atoms 3.36 Å apart that share one Al site. Energies are counted from the interstitial's lowest form. The interstitial's lowest hops are one from form C to form C, of 3.28 Å in the ac plane, with its saddle at 0.51 eV (0.74 in the smaller cell); one from form A to form A, in which 4 atoms move, but not in step, by 1.33, 1.33, 1.06 and 1.06 Å, at 0.53 eV in the smaller cell; one from form A to form A, in which 4 atoms move, but not in step, by 1.64, 1.24, 1.24 and 1.06 Å, at 0.53 eV in the smaller cell; one from form A to form A, in which 4 atoms move, but not in step, by 1.84, 1.84, 1.06 and 1.06 Å, at 0.53 eV in the smaller cell; one from form A to form A, in which 4 atoms move, but not in step, by 1.47, 1.47, 1.24 and 1.24 Å, at 0.53 eV in the smaller cell. A saddle that is given only for the smaller cell couldn't be followed into the larger. Of 40 candidate hops, 20 were followed to a saddle. As the potential relaxes them, without DFT, the hops that it followed to a saddle cross the crystal along c at 0.53 eV, which fails a check and may be far off. That figure doesn't count as a value. Every barrier, place, length and energy here, but the perfect crystal's, comes from structures that the learned potential relaxed and DFT didn't. Within one search, any second potential only recalculates the energies, with no atom moved, and its figures aren't given here."]}, "run_times": {"this_calculation": ["The learned potential PET-MAD, relaxations and nudged elastic bands for an interstitial's hops, then single points of the smaller cell in PET-OMat (49 atoms, at least 20 paths, minima and saddles relaxed again with 289 atoms): 4.1 h on 16 vCPUs (AMD EPYC)."]}}